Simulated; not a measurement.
{"formula": "Li4B9S9", "space_group": "P-1", "property": "orbital make-up of the electronic states", "method": {"name": "r²SCAN, with Löwdin's projections of the states", "program": "our DFT code", "known_error": "In our tests on 61 crystals, our DFT code and VASP agreed within 0.05 eV on a centre and 1 point on a share nine times in ten, but another choice of orbitals often changes a share by 10 to 60% of itself, and typically moves a centre by 0.1 eV, or by 0.3 for an early metal's d and 0.7 for a metal's p."}, "notes": ["Our DFT code projects the states on free atoms' orbitals, made orthogonal by Löwdin's method, and our own script averages over energy, so counts and shares are approximate.", "A shell's centre is the mean energy of the middle 80% of its filled states, over all its element's atoms, and its marks are the means around their 10% and 90% points. Its count includes its share of the bonds, so a formally empty shell has one too.", "Energies are from the valence-band top, and states are counted down to −17 eV. A shell may have gaps between its marks, so its centre is a mean and needn't be a level. Weight in a distant band can pull a mark far out, and the centre too.", "The shares of the highest filled and the lowest empty state are means over any states that are degenerate with them. Those within 0.3 eV can differ, since a flatter band nearby can outweigh that state.", "The rest of the states lies in shells that aren't named, such as most elements' outer s, or in no orbital, as between the atoms. Most metals' empty p shells aren't projected on, so their neighbours' counts and shares take in part of that weight.", "The remaining notes are on the crystal's structure and ground state.", "The gap in r²SCAN is typically 20 to 30% too narrow, by our tests."], "caution": "The crystal's structure or ground state is in some doubt; see the notes after the results.", "structure": {"cell": {"a": 9.434, "b": 8.824, "c": 9.366, "alpha": 89.88, "beta": 96.38, "gamma": 93.77}, "sites": [["Li", "2i", 0.2154, 0.3455, 0.3638], ["Li", "2i", 0.1145, 0.7041, 0.3925], ["Li", "2i", 0.1453, 0.4581, 0.9234], ["Li", "2i", 0.4901, 0.3852, 0.6358], ["B", "2i", 0.2341, 0.6658, 0.1448], ["B", "2i", 0.2274, 0.1715, 0.674], ["B", "2i", 0.3528, 0.949, 0.0829], ["B", "2i", 0.3518, 0.0973, 0.9508], ["B", "2i", 0.3665, 0.903, 0.8996], ["B", "2i", 0.3708, 0.6991, 0.6738], ["B", "2i", 0.4531, 0.1245, 0.1218], ["B", "2i", 0.472, 0.8148, 0.038], ["B", "2i", 0.4705, 0.0512, 0.8262], ["S", "2i", 0.1057, 0.5131, 0.1815], ["S", "2i", 0.0956, 0.2057, 0.5311], ["S", "2i", 0.1923, 0.8621, 0.1592], ["S", "2i", 0.194, 0.1913, 0.8644], ["S", "2i", 0.2391, 0.7802, 0.7748], ["S", "2i", 0.3179, 0.5772, 0.5212], ["S", "2i", 0.4084, 0.6193, 0.0914], ["S", "2i", 0.4061, 0.1115, 0.6403], ["S", "2i", 0.439, 0.2597, 0.27]], "relaxed_in": "r²SCAN", "starting_structure": "a guess, made by putting other elements into another crystal's structure, and relaxing or resizing it with learned potentials"}, "values": {"filled_shells": {"B 2p": {"electrons_per_atom": 2.3, "centre_eV": null, "lower_mark_eV": null, "upper_mark_eV": -1.8}, "S 3p": {"electrons_per_atom": 4.5, "centre_eV": -2.6, "lower_mark_eV": -6.0, "upper_mark_eV": -0.6}}, "shares_within_0.3_eV_of_the_valence_band_top_percent": {"S 3p": 90, "B 2p": 7, "the rest": 3}, "shares_within_0.3_eV_of_the_conduction_band_bottom_percent": {"B 2p": 53, "S 3p": 29, "the rest": 19}, "shares_of_the_highest_filled_state_percent": {"S 3p": 90, "B 2p": 7, "the rest": 3}, "shares_of_the_lowest_empty_state_percent": {"B 2p": 47, "S 3p": 30, "the rest": 23}}, "ground_state": {"method": "r²SCAN", "program": "our DFT code", "energy_above_hull_meV_per_atom": 0, "magnetic_order": "none"}, "notes_on_the_results": {"notes": ["Part of B 2p lies far down, among the s bands, which pull its lower mark down to −13.3 eV, and can pull its centre too, which comes out at −6.01 eV, so neither is given as a value.", "The remaining notes are on the crystal's structure and ground state.", "The crystal's relaxation moved far from the starting structure."]}, "run_times": {"this_property": ["Our DFT code, r²SCAN single point with density of states (44 atoms, 3×3×3 k-mesh, 252-point k-mesh for the density of states): 3.2 min on 16 vCPUs (Intel Xeon)."]}}